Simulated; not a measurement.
{"material": "P6₃/mmc LiO(10-10) on Fm-3m PbS(100)", "family": "junctions of semiconductors and insulators", "design": {"substrate": "PbS", "film": "LiO", "fit": 1}, "method": "One abrupt interface between two stoichiometric slabs in vacuum, at 0 K, with the film strained to the substrate. Indices are on the axes of each space group's standard setting. Each crystal was relaxed beforehand in r²SCAN+rVV10 in VASP. The learned potential PET-MAD ranked its faces and endings, and with D3 chose the arrangement, and but for magnetic metals and some other magnets set the film's thinning and inner displacements and each slab's far face, which DFT holds as they are. r²SCAN+rVV10 in our DFT code (PAW, 480 eV, dipole correction) relaxed up to 6 Å on each side of the interface, and the same atoms of each slab alone, for up to three pairs of endings. The values are those of the pair with the highest work of separation less the cost of its two cuts, which is the potential's less what the bare slabs gain in DFT. Band edges are those of the unstrained bulk crystals in HSE06, plus any spin–orbit shift, lined up by the atoms' potentials in each slab's middle, and followed to the interface along any field there. The spin–orbit shifts of PbS are HSE06's own, on that build. They're how far the whole zone's edges move, against the mean potential, when the coupling is turned on.", "check_against_measurements": {"summary": "The valence offsets were compared with published measurements on 103 pairs, whatever face was measured, and the conduction offsets on 40, many of them derived from measured gaps. They were 0.91 and 0.93 eV off (root mean square). Half of the valence offsets were within 0.38 eV, but 19 missed by over 1 eV, and the worst by 3.9 eV. Sorted afterwards, those with a face that is said to be made neutral by a partly filled plane, or with a warning of a field, did no better than predicting no change, and those with a gap of over 6 eV were about 1.2 eV off. The work and the dipole are unchecked. About a fifth of the library was added after this comparison: most of its magnets, ordered alloys and semimetals, every crystal of over 24 atoms, and those with Pr, Nd or a noble gas.", "properties": {"valence offset": {"bar": "missed, with a mean error in a change of 0.92 eV, against a bar of 0.35 and 1.76 for predicting no change", "least_change_taken_as_resolved": "0.95 eV"}, "conduction offset": {"bar": "missed, with a mean error in a change of 0.70 eV, against a bar of 0.35 and 1.42 for predicting no change", "least_change_taken_as_resolved": "0.95 eV"}}}, "known_limit": "Our DFT code often warns that a k-mesh, which is shifted off Γ, lacks the crystal's symmetry. For 107 bulk crystals with that warning, the HSE06 gaps were within 0.1 eV of VASP's. Its effect on the slabs is untested.", "warnings": ["Nothing tests how far the two crystals would react in time, or whether this interface could be grown. Other faces, endings or oxygen contents can give very different values."], "caution": "Some of these results are doubtful; see the notes after them.", "substrate": {"formula": "PbS", "space_group": "Fm-3m", "lattice_lengths_A": [5.944, 5.944, 5.944], "face": "(100)", "cells_in_the_ending": 1, "outer_planes_before_relaxing": "PbS, PbS at 3.0 Å", "on_the_relaxed_bare_face": "each element's outermost atom lies at a depth of 0.0 Å for Pb and 0.0 Å for S", "hse06_gap_eV": 0.3, "r2scan_rvv10_gap_without_spin_orbit_coupling_eV": 0.59, "spin_orbit_coupling_included": true, "bare_ionisation_energy_eV": 4.4, "bare_electron_affinity_eV": 4.1}, "film": {"formula": "LiO", "space_group": "P6_3/mmc", "lattice_lengths_A": [3.1, 3.1, 7.562], "face": "(10-10)", "cells_in_the_ending": 1, "outer_planes_before_relaxing": "Li, O₂ at 0.9 Å, Li₂ at 1.8 Å, LiO₂ at 2.7 Å", "on_the_relaxed_bare_face": "each element's outermost atom lies at a depth of 0.0 Å for Li and 0.7 Å for O", "note": "The lattice lengths are the unstrained crystal's, and the bare levels the strained film's.", "hse06_gap_eV": 4.36, "r2scan_rvv10_gap_without_spin_orbit_coupling_eV": 2.72, "spin_orbit_coupling_included": false, "bare_ionisation_energy_eV": 4.79, "bare_electron_affinity_eV": 0.43}, "fit": "3 cells of LiO(10-10) on 4 of PbS(100), with [1-21-3] along [011], in 70.7 Å² and 208 atoms; the film is strained by +4.5% and −3.9% in the plane and −0.1% along its normal", "values": {"valence_offset_eV": -0.77, "conduction_offset_eV": 3.29, "work_of_separation_J_per_m2": 0.3, "shortest_distance_across_A": 2.51, "interface_dipole_eV": -0.38, "alignment": "straddling (type I), with the lower conduction edge in PbS and the higher valence edge in PbS"}, "standard_errors": {}, "definitions": {"valence_offset_eV": "The film's valence edge less the substrate's.", "conduction_offset_eV": "The film's conduction edge less the substrate's.", "work_of_separation_J_per_m2": "The energy to part the interface into two relaxed slabs, with the film still strained.", "shortest_distance_across_A": "The shortest distance between an atom of the substrate and one of the film.", "interface_dipole_eV": "How far joining raises the film's levels against the substrate's, from where a common vacuum level puts them."}, "search": ["the learned potential PET-MAD, with D3's dispersion, relaxed 32 placings, and has a work of separation of 0.38 J/m² for this one", "PbS ends, before relaxing and in one cell of its face, in PbS, PbS at 3.0 Å", "LiO ends, before relaxing and in one cell of its face, in Li, O₂ at 0.9 Å, Li₂ at 1.8 Å, LiO₂ at 2.7 Å"], "other_endings": [], "bonding": "shortest distance across 2.51 Å (Li–S, the film's atom first); contacts within 1.17 times their covalent radii and 0.7 Å of both atoms' shortest: Li–S 2.8 per nm² at 2.51–2.58 Å, Li–Pb 2.8 per nm² at 2.78–3.14 Å", "structure": {"cell_A": [[-8.407, 0.0, 0.0], [-4.203, -8.407, 0.0], [0.0, 0.0, 53.76]], "symbols": "Pb S Pb S Pb S Pb S Pb S Pb S Pb S Pb S Pb S Pb S Pb S Pb S Pb S Pb S Pb S Pb S Pb S Pb S Pb S Pb S Pb S Pb S Pb S Pb S Pb S Pb S Pb S Pb S Pb S Pb S Pb S Pb S Li O O Li Li Li O O Li O O Li Li Li O O Li O O Li Li Li O O Li O O Li Li Li O O Li O O Li Li Li O O Li O O Li Li O O Li Li O O Li Li Li O O Li O O Li Li Li O O Li O O Li Li Li O O Li O O Li Li Li O O Li O O Li Li Li O O Li O O Li Li O O Li Li O O Li Li Li O O Li O O Li Li Li O O Li O O Li Li Li O O Li O O Li Li Li O O Li O O Li Li Li O O Li O O Li Li O O Li", "substrate_atoms": 64, "positions_from_the_learned_potential_A": [[-6.3, -2.1, 7.06], [-8.4, -4.2, 7.1], [-8.4, -4.21, 9.88], [-6.3, -2.1, 9.84], [-6.3, -2.1, 12.99], [-8.41, -4.2, 12.99], [-8.41, -4.2, 15.96], [-6.3, -2.1, 15.96], [-6.3, -2.1, 18.93], [-8.41, -4.2, 18.93], [-8.41, -4.2, 21.91], [-6.3, -2.1, 21.91], [-6.29, -2.1, 25.0], [-8.39, -4.2, 25.02], [-8.38, -4.26, 27.88], [-6.25, -2.08, 27.78], [-2.1, -2.1, 7.06], [-4.2, -4.2, 7.1], [-4.2, -4.21, 9.88], [-2.1, -2.1, 9.84], [-2.1, -2.1, 12.99], [-4.2, -4.2, 12.99], [-4.2, -4.2, 15.96], [-2.1, -2.1, 15.96], [-2.1, -2.1, 18.93], [-4.2, -4.2, 18.93], [-4.2, -4.2, 21.91], [-2.1, -2.1, 21.91], [-2.1, -2.13, 24.96], [-4.2, -4.21, 25.07], [-4.34, -4.22, 27.85], [-2.04, -2.09, 27.77], [-6.3, -6.3, 7.06], [-8.4, -8.4, 7.1], [-4.2, -0.0, 9.88], [-6.3, -6.31, 9.84], [-6.3, -6.3, 12.99], [-4.2, -0.0, 12.99], [-8.41, -8.41, 15.96], [-6.3, -6.3, 15.96], [-6.3, -6.3, 18.93], [-8.41, -8.41, 18.93], [-8.41, -8.41, 21.91], [-6.3, -6.3, 21.91], [-6.32, -6.31, 25.0], [-8.39, -8.4, 25.14], [-4.27, -0.01, 27.92], [-6.26, -6.3, 27.81], [-10.5, -6.3, 7.06], [-12.6, -8.4, 7.1], [-8.4, -0.0, 9.88], [-10.5, -6.31, 9.84], [-10.51, -6.3, 12.99], [0.0, 0.0, 12.99], [-4.2, -8.41, 15.96], [-10.51, -6.3, 15.96], [-10.51, -6.3, 18.93], [-4.2, -8.41, 18.93], [-0.0, -0.0, 21.91], [-10.51, -6.3, 21.91], [-10.48, -6.28, 25.01], [-8.4, -0.01, 24.98], [-0.11, -0.11, 27.7], [-10.44, -6.24, 27.81], [-6.54, -4.95, 46.7], [-5.14, -3.88, 46.0], [-6.54, -3.22, 46.0], [-9.74, -7.04, 45.01], [-4.76, -5.67, 45.02], [-7.25, -6.35, 44.21], [-4.44, -7.46, 44.25], [-11.45, -8.05, 44.25], [-11.45, -6.35, 43.36], [-5.85, -5.27, 43.34], [-7.24, -4.64, 43.34], [-6.23, -0.05, 42.45], [-5.47, -7.05, 42.45], [-6.55, -4.95, 41.57], [-3.73, -6.01, 41.54], [-10.76, -6.69, 41.54], [-10.75, -4.95, 40.66], [-5.16, -3.89, 40.69], [-6.53, -3.21, 40.68], [-9.7, -7.05, 39.77], [-4.8, -5.65, 39.77], [-7.25, -6.35, 38.89], [-4.43, -7.41, 38.86], [-11.47, -8.09, 38.86], [-11.45, -6.35, 37.97], [-5.86, -5.29, 38.0], [-7.23, -4.61, 38.0], [-6.2, -0.05, 37.09], [-5.5, -7.05, 37.09], [-6.55, -4.95, 36.21], [-3.73, -6.01, 36.18], [-10.76, -6.69, 36.18], [-10.75, -4.95, 35.32], [-5.15, -3.86, 35.32], [-6.54, -3.24, 35.32], [-9.65, -7.05, 34.44], [-4.85, -5.65, 34.43], [-7.25, -6.34, 33.5], [-4.45, -7.45, 33.53], [-11.48, -8.09, 33.55], [-11.47, -6.35, 32.74], [-5.85, -5.24, 32.61], [-7.25, -4.64, 32.61], [-9.02, -5.7, 31.86], [-4.06, -4.23, 31.86], [-3.71, -6.03, 30.94], [-10.74, -6.68, 31.04], [-10.71, -5.08, 30.07], [-7.94, -7.75, 46.7], [-6.54, -6.68, 46.0], [-7.94, -6.02, 46.0], [-6.94, -1.43, 45.01], [-1.96, -0.07, 45.02], [-4.45, -0.75, 44.21], [-1.64, -1.85, 44.25], [-8.64, -2.44, 44.25], [-8.65, -0.74, 43.36], [-7.25, -8.07, 43.34], [-8.64, -7.44, 43.34], [-7.63, -2.85, 42.45], [-2.67, -1.44, 42.45], [-7.95, -7.75, 41.57], [-0.93, -0.4, 41.54], [-7.96, -1.09, 41.54], [-12.15, -7.75, 40.66], [-6.56, -6.69, 40.69], [-7.93, -6.01, 40.68], [-6.9, -1.45, 39.77], [-1.99, -0.05, 39.77], [-4.44, -0.75, 38.89], [-1.63, -1.81, 38.86], [-8.66, -2.49, 38.86], [-8.65, -0.75, 37.97], [-7.26, -8.09, 38.0], [-8.63, -7.41, 38.0], [-7.6, -2.85, 37.09], [-2.69, -1.45, 37.09], [-7.95, -7.75, 36.21], [-0.93, -0.4, 36.18], [-7.96, -1.09, 36.18], [-12.15, -7.75, 35.32], [-6.55, -6.66, 35.32], [-7.94, -6.04, 35.32], [-6.91, -1.47, 34.41], [-2.0, -0.03, 34.41], [-4.43, -0.75, 33.53], [-1.63, -1.83, 33.52], [-8.66, -2.47, 33.5], [-8.67, -0.75, 32.62], [-7.25, -8.04, 32.62], [-8.65, -7.46, 32.64], [-6.1, -0.03, 31.93], [-5.56, -7.0, 31.81], [-1.0, -0.41, 30.85], [-8.04, -1.1, 30.8], [-12.09, -7.73, 30.28], [-5.14, -2.14, 46.7], [-3.74, -1.07, 46.0], [-5.14, -0.41, 46.0], [-8.34, -4.23, 45.01], [-3.36, -2.87, 45.02], [-5.85, -3.55, 44.21], [-3.04, -4.65, 44.25], [-10.04, -5.25, 44.25], [-10.05, -3.55, 43.36], [-4.45, -2.46, 43.34], [-5.83, -1.83, 43.34], [-9.03, -5.66, 42.45], [-4.07, -4.25, 42.45], [-5.15, -2.15, 41.57], [-2.33, -3.21, 41.54], [-9.36, -3.89, 41.54], [-9.35, -2.15, 40.66], [-3.76, -1.09, 40.69], [-5.13, -0.41, 40.68], [-8.3, -4.25, 39.77], [-3.39, -2.85, 39.77], [-5.85, -3.55, 38.89], [-3.03, -4.61, 38.86], [-10.06, -5.29, 38.86], [-10.05, -3.55, 37.97], [-4.46, -2.49, 38.0], [-5.83, -1.81, 38.0], [-9.0, -5.65, 37.09], [-4.09, -4.25, 37.09], [-5.15, -2.15, 36.21], [-2.33, -3.21, 36.18], [-9.36, -3.89, 36.18], [-9.35, -2.15, 35.3], [-3.74, -1.06, 35.33], [-5.13, -0.43, 35.33], [-8.29, -4.25, 34.41], [-3.41, -2.85, 34.42], [-5.85, -3.54, 33.49], [-3.02, -4.63, 33.55], [-10.04, -5.25, 33.55], [-10.04, -3.55, 32.65], [-4.43, -2.43, 32.6], [-5.83, -1.84, 32.61], [-7.55, -2.87, 31.77], [-2.76, -1.42, 31.84], [-2.36, -3.31, 30.9], [-9.37, -3.93, 30.79], [-1.11, -2.14, 30.07]], "relaxed_positions_A": [[-6.3, -2.1, 7.06], [-8.4, -4.2, 7.1], [-8.4, -4.21, 9.88], [-6.3, -2.1, 9.84], [-6.3, -2.1, 12.99], [-8.41, -4.2, 12.99], [-8.41, -4.2, 15.96], [-6.3, -2.1, 15.96], [-6.3, -2.1, 18.93], [-8.41, -4.2, 18.93], [-8.41, -4.2, 21.91], [-6.3, -2.1, 21.91], [-6.3, -2.1, 24.97], [-8.4, -4.19, 24.99], [-8.42, -4.24, 27.88], [-6.25, -2.07, 27.77], [-2.1, -2.1, 7.06], [-4.2, -4.2, 7.1], [-4.2, -4.21, 9.88], [-2.1, -2.1, 9.84], [-2.1, -2.1, 12.99], [-4.2, -4.2, 12.99], [-4.2, -4.2, 15.96], [-2.1, -2.1, 15.96], [-2.1, -2.1, 18.93], [-4.2, -4.2, 18.93], [-4.2, -4.2, 21.91], [-2.1, -2.1, 21.91], [-2.11, -2.12, 24.93], [-4.2, -4.2, 25.04], [-4.34, -4.2, 27.84], [-2.03, -2.08, 27.73], [-6.3, -6.3, 7.06], [-8.4, -8.4, 7.1], [-4.2, -0.0, 9.88], [-6.3, -6.31, 9.84], [-6.3, -6.3, 12.99], [-4.2, 0.0, 12.99], [-8.41, -8.41, 15.96], [-6.3, -6.3, 15.96], [-6.3, -6.3, 18.93], [-8.41, -8.41, 18.93], [-8.41, -8.41, 21.91], [-6.3, -6.3, 21.91], [-6.34, -6.29, 24.97], [-8.4, -8.39, 25.08], [-4.3, 0.02, 27.87], [-6.27, -6.28, 27.78], [-10.5, -6.3, 7.06], [-12.6, -8.4, 7.1], [-8.4, -0.0, 9.88], [-10.5, -6.31, 9.84], [-10.51, -6.3, 12.99], [0.0, 0.0, 12.99], [-4.2, -8.41, 15.96], [-10.51, -6.3, 15.96], [-10.51, -6.3, 18.93], [-4.2, -8.41, 18.93], [0.0, 0.0, 21.91], [-10.51, -6.3, 21.91], [-10.5, -6.27, 24.97], [-8.4, 0.0, 24.96], [-0.13, -0.08, 27.67], [-10.44, -6.24, 27.76], [-6.54, -4.95, 46.73], [-5.14, -3.88, 46.02], [-6.54, -3.22, 46.03], [-9.74, -7.04, 45.04], [-4.76, -5.68, 45.04], [-7.25, -6.36, 44.24], [-4.44, -7.46, 44.27], [-11.44, -8.05, 44.28], [-11.45, -6.35, 43.38], [-5.85, -5.27, 43.37], [-7.24, -4.64, 43.37], [-6.23, -0.06, 42.47], [-5.47, -7.05, 42.47], [-6.55, -4.95, 41.6], [-3.73, -6.01, 41.57], [-10.76, -6.7, 41.57], [-10.75, -4.95, 40.68], [-5.16, -3.9, 40.71], [-6.53, -3.21, 40.71], [-9.7, -7.06, 39.8], [-4.79, -5.66, 39.8], [-7.25, -6.36, 38.91], [-4.43, -7.42, 38.88], [-11.46, -8.1, 38.89], [-11.45, -6.36, 38.0], [-5.86, -5.3, 38.03], [-7.23, -4.61, 38.03], [-6.2, -0.05, 37.12], [-5.5, -7.06, 37.12], [-6.55, -4.95, 36.23], [-3.73, -6.01, 36.2], [-10.76, -6.7, 36.21], [-10.75, -4.95, 35.34], [-5.15, -3.86, 35.33], [-6.54, -3.24, 35.33], [-9.66, -7.05, 34.45], [-4.83, -5.65, 34.44], [-7.25, -6.35, 33.52], [-4.46, -7.46, 33.54], [-11.48, -8.1, 33.56], [-11.47, -6.35, 32.74], [-5.85, -5.24, 32.62], [-7.25, -4.65, 32.61], [-8.99, -5.7, 31.86], [-4.08, -4.24, 31.86], [-3.72, -6.03, 30.93], [-10.74, -6.69, 31.03], [-10.72, -5.09, 30.06], [-7.94, -7.75, 46.73], [-6.54, -6.68, 46.02], [-7.94, -6.02, 46.03], [-6.94, -1.44, 45.04], [-1.96, -0.08, 45.04], [-4.44, -0.75, 44.24], [-1.64, -1.86, 44.27], [-8.64, -2.45, 44.28], [-8.65, -0.75, 43.38], [-7.25, -8.07, 43.37], [-8.64, -7.44, 43.37], [-7.63, -2.86, 42.47], [-2.67, -1.45, 42.47], [-7.95, -7.76, 41.6], [-0.92, -0.41, 41.57], [-7.96, -1.09, 41.57], [-12.15, -7.76, 40.68], [-6.56, -6.7, 40.71], [-7.93, -6.01, 40.71], [-6.9, -1.45, 39.8], [-1.99, -0.05, 39.8], [-4.44, -0.75, 38.91], [-1.63, -1.81, 38.88], [-8.66, -2.49, 38.89], [-8.65, -0.75, 38.0], [-7.26, -8.1, 38.03], [-8.63, -7.42, 38.03], [-7.6, -2.86, 37.12], [-2.69, -1.45, 37.12], [-7.95, -7.76, 36.23], [-0.92, -0.41, 36.2], [-7.96, -1.09, 36.21], [-12.15, -7.76, 35.33], [-6.55, -6.66, 35.34], [-7.94, -6.04, 35.34], [-6.9, -1.47, 34.42], [-1.99, -0.04, 34.42], [-4.43, -0.76, 33.54], [-1.64, -1.84, 33.53], [-8.66, -2.48, 33.51], [-8.66, -0.76, 32.63], [-7.25, -8.05, 32.63], [-8.65, -7.47, 32.64], [-6.1, -0.05, 31.93], [-5.57, -7.01, 31.83], [-1.0, -0.41, 30.86], [-8.04, -1.1, 30.8], [-12.1, -7.74, 30.28], [-5.14, -2.15, 46.73], [-3.74, -1.08, 46.02], [-5.13, -0.42, 46.03], [-8.34, -4.24, 45.04], [-3.36, -2.88, 45.04], [-5.85, -3.55, 44.24], [-3.04, -4.66, 44.27], [-10.04, -5.25, 44.28], [-10.05, -3.55, 43.38], [-4.45, -2.47, 43.37], [-5.83, -1.84, 43.37], [-9.03, -5.66, 42.47], [-4.07, -4.25, 42.47], [-5.14, -2.15, 41.6], [-2.33, -3.21, 41.57], [-9.36, -3.9, 41.57], [-9.35, -2.15, 40.68], [-3.76, -1.09, 40.71], [-5.13, -0.41, 40.71], [-8.3, -4.26, 39.8], [-3.39, -2.85, 39.8], [-5.85, -3.55, 38.91], [-3.03, -4.61, 38.88], [-10.06, -5.3, 38.89], [-10.05, -3.55, 38.0], [-4.46, -2.49, 38.03], [-5.83, -1.81, 38.03], [-9.0, -5.66, 37.12], [-4.09, -4.25, 37.12], [-5.14, -2.15, 36.23], [-2.33, -3.21, 36.2], [-9.36, -3.9, 36.21], [-9.35, -2.15, 35.32], [-3.75, -1.06, 35.35], [-5.14, -0.44, 35.34], [-8.29, -4.26, 34.42], [-3.4, -2.85, 34.43], [-5.84, -3.55, 33.5], [-3.03, -4.63, 33.56], [-10.04, -5.25, 33.56], [-10.04, -3.56, 32.64], [-4.43, -2.44, 32.61], [-5.83, -1.85, 32.61], [-7.55, -2.87, 31.79], [-2.74, -1.42, 31.88], [-2.35, -3.32, 30.88], [-9.36, -3.93, 30.75], [-1.12, -2.13, 30.06]], "largest_force_eV_per_A": 0.059}, "notes_on_the_results": {"warnings": ["Spin–orbit coupling may close or invert PbS's gap, so its edges may be out by a few tenths of an eV.", "The comparison with measurements had no search of the whole zone, and took every spin–orbit shift from r²SCAN, so it doesn't test how the edges of PbS are found here."]}, "run_times": ["structure search with the learned potential PET-MAD and D3 (208 atoms): 562 s on 16 vCPUs (AMD EPYC).", "r²SCAN+rVV10 potentials and edges of a bulk crystal in our DFT code, 2 runs (2 to 8 atoms): 4 to 5 s each on 16 vCPUs (AMD EPYC).", "HSE06 band edges of a bulk crystal in our DFT code, 2 runs (2 to 8 atoms): 3 to 8 s each on 16 vCPUs (AMD EPYC).", "r²SCAN+rVV10 relaxation of a slab in our DFT code, 3 runs (64 to 208 atoms): 25 to 276 s each on 16 vCPUs (AMD EPYC, Intel Xeon).", "r²SCAN+rVV10 single point of a slab in our DFT code, 3 runs (64 to 208 atoms): 52 to 330 s each on 16 vCPUs (AMD EPYC).", "HSE06 band edges of PbS, at listed points and over the zone, in our DFT code (2 atoms): 9 s on 16 vCPUs (AMD EPYC).", "HSE06 band edges of PbS over the zone, without and with spin–orbit coupling, each started from r²SCAN, in our DFT code (2 atoms): 54 s on 16 vCPUs (Intel Xeon).", "HSE06 band edges of LiO, at listed points and over the zone, in our DFT code (8 atoms): 9 s on 16 vCPUs (Intel Xeon)."]}